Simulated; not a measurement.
{"series": "Ordered monolayers: R = dodecyl; bare ZrN(100); 4.77 molecules per nm²", "what_changes": "the head", "about": "These values are gathered from the members' own records, and the series may have further members that aren't given here. A pair of members is compared in the methods that have both. The methods disagree on it if two put it in opposite orders, each by more than any stated margin, and it's otherwise too close to tell if one is within that margin. Signs are counted likewise. A percentage is null where the mean size is within the margin. Agreement between methods doesn't show that they're right.", "quantities": [{"quantity": "the energy of the equation, per molecule, in eV", "methods_and_checks": ["Plane-wave PAW DFT in VASP 6.6.1, at 0 K with no vibrations. rev-vdW-DF2 relaxed the structures, and r²SCAN+rVV10, optB88-vdW and BEEF-vdW are single points on those. This slab is thin: with four more planes, one layer's change of work function went from 0.13 to 0.28 eV, and the energy moved by at most 0.05 eV (4%). These calculations missed our marks against measured monolayers, as their changes of work function are off by 69 to 87%, mostly too negative, and their energies are unchecked. A second, harder search of 55 random layers found a packing over 0.1 eV lower for 3 of them, by up to 0.3 eV (16%). It moved their changes of work function, which depend strongly on the packing, by about 0.14 eV (12%) on average, and by up to 1.6 eV."], "members": [{"member": "R–COOH → RCOO* + ½ H₂", "rev-vdW-DF2": -3.83, "r²SCAN+rVV10": -4.08, "optB88-vdW": -4.43, "BEEF-vdW": -3.54}, {"member": "R–NH₂ → RNH₂*", "rev-vdW-DF2": -1.83, "r²SCAN+rVV10": -1.9, "optB88-vdW": -2.27, "BEEF-vdW": -1.48}, {"member": "R–PO(OH)₂ → RPO₃H* + ½ H₂", "rev-vdW-DF2": -4.77, "r²SCAN+rVV10": -5.09, "optB88-vdW": -5.42, "BEEF-vdW": -4.31}, {"member": "R–SH → RS* + ½ H₂", "rev-vdW-DF2": -2.78, "r²SCAN+rVV10": -2.97, "optB88-vdW": -3.28, "BEEF-vdW": -2.42}], "agreement": {"margin": 0.1, "all methods": {"on_each_member's_sign": {"agree": 4, "disagree": 0}, "on_each_pair's_order": {"agree": 6, "disagree": 0}}, "r²SCAN+rVV10 against rev-vdW-DF2": {"on_each_member's_sign": {"agree": 4, "disagree": 0}, "on_each_pair's_order": {"agree": 6, "disagree": 0}, "mean_difference": -0.208, "mean_absolute_difference_as_percent_of_the_mean_size": 6.3, "mean_absolute_difference_in_changes_between_members_as_percent_of_their_mean_size": 8.2}, "optB88-vdW against rev-vdW-DF2": {"on_each_member's_sign": {"agree": 4, "disagree": 0}, "on_each_pair's_order": {"agree": 6, "disagree": 0}, "mean_difference": -0.547, "mean_absolute_difference_as_percent_of_the_mean_size": 16.6, "mean_absolute_difference_in_changes_between_members_as_percent_of_their_mean_size": 7.4}, "BEEF-vdW against rev-vdW-DF2": {"on_each_member's_sign": {"agree": 4, "disagree": 0}, "on_each_pair's_order": {"agree": 6, "disagree": 0}, "mean_difference": 0.365, "mean_absolute_difference_as_percent_of_the_mean_size": 11.1, "mean_absolute_difference_in_changes_between_members_as_percent_of_their_mean_size": 5.3}}}, {"quantity": "the change of work function, in eV"}]}